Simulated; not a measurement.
{"series": "Wet etching by HF with HCl, with 3 further water molecules: Si(OH)₂R–NHSiH₃", "what_changes": "the group R on the centre", "about": "These values are gathered from the members' own records, and the series may have further members that aren't given here. A pair of members is compared in the methods that have both. The methods disagree on it if two put it in opposite orders, each by more than any stated margin, and it's otherwise too close to tell if one is within that margin. Signs are counted likewise. A percentage is null where the mean size is within the margin. Agreement between methods doesn't show that they're right.", "quantities": [{"quantity": "the free-energy barrier at 25 °C, in kJ/mol, as the largest rise from the separate reactants, their complex or an intermediate", "methods_and_checks": ["Each cluster is a free molecule, whose name gives the bond that breaks after a dash, or as atoms 1 and 2 of its SMILES, and one step's rate isn't a film's etch rate. The functionals' values are def2-TZVPD single points by PySCF 2.15.1, in SMD water unless another continuum is named, on B3LYP-D4's structures, which a learned potential proposed, and with B3LYP-D4's vibrations. Any CCSD(T) is Psi4 1.11's DLPNO, with MP2's correction to the basis limit and ωB97M-V's solvation. The separate reactants are the cluster alone, and the etchant with its waters, each at 1 mol/L but for water, which is pure. Every method's barrier is along the path whose top is the lowest found by ωB97M-V, though it may start from a minimum beside that path, and every method's highest free energy is on that same path, which needn't be the lowest by the other methods. These calculations missed their check against measurements. ωB97M-V's barriers are 13 kJ/mol (17%) off on average for molecules in water, and order 49 of 53 clearly different pairs rightly, but its differences are about as far off as the measured ones are large. Against films' etch rates it's 27 kJ/mol (30%) off for Si, Ge and their compounds, and 44 (54%) too low for metals' oxides. It orders only 24 of 35 clear pairs of films rightly, and wrongly makes nitride faster than silica in dilute HF, and Ge slower than Si in H₂O₂.", "The etchant's parts start together, and the cost of bringing them together from a dilute bath is left out."], "members": [{"member": "SiH(OH)₂–NHSiH₃", "note": "Associative. Its zero leaves out the coming together of Cl⁻, H₃O⁺ and HF from a dilute bath, whose free energy is +45 kJ/mol by ωB97M-V at 1 mol/L, from three waters round each.", "ωB97M-V": 22.2, "PBE0-D3(BJ)": 26.7, "r²SCAN-D4": 24.5, "LC-ωPBE-D3(BJ)": 27.0, "CCSD(T)": 25.0, "ωB97M-V in C-PCM": 18.3}, {"member": "Si(CH₃)(OH)₂–NHSiH₃", "note": "Associative. Its zero leaves out the coming together of Cl⁻, H₃O⁺ and HF from a dilute bath, whose free energy is +45 kJ/mol by ωB97M-V at 1 mol/L, from three waters round each.", "ωB97M-V": 23.2, "PBE0-D3(BJ)": 31.8, "r²SCAN-D4": 24.2, "LC-ωPBE-D3(BJ)": 27.8, "ωB97M-V in C-PCM": 25.4}, {"member": "Si(CH₂SiH₃)(OH)₂–NHSiH₃", "note": "Associative. Its zero leaves out the coming together of Cl⁻, H₃O⁺ and HF from a dilute bath, whose free energy is +45 kJ/mol by ωB97M-V at 1 mol/L, from three waters round each.", "ωB97M-V": 22.6, "PBE0-D3(BJ)": 32.0, "r²SCAN-D4": 25.4, "LC-ωPBE-D3(BJ)": 27.3, "ωB97M-V in C-PCM": 22.8}, {"member": "SiCl(OH)₂–NHSiH₃", "note": "Associative. Its zero leaves out the coming together of Cl⁻, H₃O⁺ and HF from a dilute bath, whose free energy is +45 kJ/mol by ωB97M-V at 1 mol/L, from three waters round each.", "ωB97M-V": 39.6, "PBE0-D3(BJ)": 43.8, "r²SCAN-D4": 41.7, "LC-ωPBE-D3(BJ)": 43.7, "ωB97M-V in C-PCM": 39.7}, {"member": "Si(OPO(OH)₂)(OH)₂–NHSiH₃", "note": "Associative. Its zero leaves out the coming together of Cl⁻, H₃O⁺ and HF from a dilute bath, whose free energy is +45 kJ/mol by ωB97M-V at 1 mol/L, from three waters round each.", "ωB97M-V": 19.2, "PBE0-D3(BJ)": 22.3, "r²SCAN-D4": 19.4, "LC-ωPBE-D3(BJ)": 25.1, "ωB97M-V in C-PCM": 19.8}, {"member": "Si(OSi(OH)₃)(OH)₂–NHSiH₃", "note": "Associative. Its zero leaves out the coming together of Cl⁻, H₃O⁺ and HF from a dilute bath, whose free energy is +45 kJ/mol by ωB97M-V at 1 mol/L, from three waters round each.", "ωB97M-V": 20.9, "PBE0-D3(BJ)": 24.3, "r²SCAN-D4": 22.3, "LC-ωPBE-D3(BJ)": 27.5, "ωB97M-V in C-PCM": 22.7}], "agreement": {"margin": 4.0, "all methods": {"on_each_member's_sign": {"agree": 6, "disagree": 0}, "on_each_pair's_order": {"agree": 5, "disagree": 0, "too_close_to_tell": 10}}, "PBE0-D3(BJ) against ωB97M-V": {"on_each_member's_sign": {"agree": 6, "disagree": 0}, "on_each_pair's_order": {"agree": 5, "disagree": 0, "too_close_to_tell": 10}, "mean_difference": 5.53, "mean_absolute_difference_as_percent_of_the_mean_size": 22.5, "mean_absolute_difference_in_changes_between_members_as_percent_of_their_mean_size": 43.4}, "r²SCAN-D4 against ωB97M-V": {"on_each_member's_sign": {"agree": 6, "disagree": 0}, "on_each_pair's_order": {"agree": 5, "disagree": 0, "too_close_to_tell": 10}, "mean_difference": 1.63, "mean_absolute_difference_as_percent_of_the_mean_size": 6.6, "mean_absolute_difference_in_changes_between_members_as_percent_of_their_mean_size": 16.1}, "LC-ωPBE-D3(BJ) against ωB97M-V": {"on_each_member's_sign": {"agree": 6, "disagree": 0}, "on_each_pair's_order": {"agree": 5, "disagree": 0, "too_close_to_tell": 10}, "mean_difference": 5.12, "mean_absolute_difference_as_percent_of_the_mean_size": 20.8, "mean_absolute_difference_in_changes_between_members_as_percent_of_their_mean_size": 15.1}, "ωB97M-V in C-PCM against ωB97M-V": {"on_each_member's_sign": {"agree": 6, "disagree": 0}, "on_each_pair's_order": {"agree": 5, "disagree": 0, "too_close_to_tell": 10}, "mean_difference": 0.167, "mean_absolute_difference_as_percent_of_the_mean_size": 6.0, "mean_absolute_difference_in_changes_between_members_as_percent_of_their_mean_size": 32.9}}}, {"quantity": "the path's highest free energy above the separate reactants at 25 °C, in kJ/mol", "methods_and_checks": ["Each cluster is a free molecule, whose name gives the bond that breaks after a dash, or as atoms 1 and 2 of its SMILES, and one step's rate isn't a film's etch rate. The functionals' values are def2-TZVPD single points by PySCF 2.15.1, in SMD water unless another continuum is named, on B3LYP-D4's structures, which a learned potential proposed, and with B3LYP-D4's vibrations. Any CCSD(T) is Psi4 1.11's DLPNO, with MP2's correction to the basis limit and ωB97M-V's solvation. The separate reactants are the cluster alone, and the etchant with its waters, each at 1 mol/L but for water, which is pure. Every method's barrier is along the path whose top is the lowest found by ωB97M-V, though it may start from a minimum beside that path, and every method's highest free energy is on that same path, which needn't be the lowest by the other methods. These calculations missed their check against measurements. ωB97M-V's barriers are 13 kJ/mol (17%) off on average for molecules in water, and order 49 of 53 clearly different pairs rightly, but its differences are about as far off as the measured ones are large. Against films' etch rates it's 27 kJ/mol (30%) off for Si, Ge and their compounds, and 44 (54%) too low for metals' oxides. It orders only 24 of 35 clear pairs of films rightly, and wrongly makes nitride faster than silica in dilute HF, and Ge slower than Si in H₂O₂.", "The etchant's parts start together, and the cost of bringing them together from a dilute bath is left out."], "members": [{"member": "SiH(OH)₂–NHSiH₃", "ωB97M-V": 22.2, "PBE0-D3(BJ)": 26.7, "r²SCAN-D4": 24.5, "LC-ωPBE-D3(BJ)": 27.0, "CCSD(T)": 25.0, "ωB97M-V in C-PCM": 17.8}, {"member": "Si(CH₃)(OH)₂–NHSiH₃", "ωB97M-V": 21.4, "PBE0-D3(BJ)": 27.9, "r²SCAN-D4": 24.1, "LC-ωPBE-D3(BJ)": 27.8, "ωB97M-V in C-PCM": 19.0}, {"member": "Si(CH₂SiH₃)(OH)₂–NHSiH₃", "ωB97M-V": 22.0, "PBE0-D3(BJ)": 29.4, "r²SCAN-D4": 25.4, "LC-ωPBE-D3(BJ)": 27.3, "ωB97M-V in C-PCM": 16.8}, {"member": "SiCl(OH)₂–NHSiH₃", "ωB97M-V": 39.6, "PBE0-D3(BJ)": 43.8, "r²SCAN-D4": 41.7, "LC-ωPBE-D3(BJ)": 43.7, "ωB97M-V in C-PCM": 39.7}, {"member": "Si(OPO(OH)₂)(OH)₂–NHSiH₃", "ωB97M-V": -8.6, "PBE0-D3(BJ)": -11.1, "r²SCAN-D4": -13.5, "LC-ωPBE-D3(BJ)": -8.5, "ωB97M-V in C-PCM": -12.6}, {"member": "Si(OSi(OH)₃)(OH)₂–NHSiH₃", "ωB97M-V": 11.1, "PBE0-D3(BJ)": 14.6, "r²SCAN-D4": 9.8, "LC-ωPBE-D3(BJ)": 17.2, "ωB97M-V in C-PCM": 5.9}], "agreement": {"margin": 4.0, "all methods": {"on_each_member's_sign": {"agree": 6, "disagree": 0}, "on_each_pair's_order": {"agree": 12, "disagree": 0, "too_close_to_tell": 3}}, "PBE0-D3(BJ) against ωB97M-V": {"on_each_member's_sign": {"agree": 6, "disagree": 0}, "on_each_pair's_order": {"agree": 12, "disagree": 0, "too_close_to_tell": 3}, "mean_difference": 3.93, "mean_absolute_difference_as_percent_of_the_mean_size": 22.9, "mean_absolute_difference_in_changes_between_members_as_percent_of_their_mean_size": 21.4}, "r²SCAN-D4 against ωB97M-V": {"on_each_member's_sign": {"agree": 6, "disagree": 0}, "on_each_pair's_order": {"agree": 12, "disagree": 0, "too_close_to_tell": 3}, "mean_difference": 0.717, "mean_absolute_difference_as_percent_of_the_mean_size": 13.4, "mean_absolute_difference_in_changes_between_members_as_percent_of_their_mean_size": 19.5}, "LC-ωPBE-D3(BJ) against ωB97M-V": {"on_each_member's_sign": {"agree": 6, "disagree": 0}, "on_each_pair's_order": {"agree": 12, "disagree": 0, "too_close_to_tell": 3}, "mean_difference": 4.47, "mean_absolute_difference_as_percent_of_the_mean_size": 21.5, "mean_absolute_difference_in_changes_between_members_as_percent_of_their_mean_size": 13.8}, "ωB97M-V in C-PCM against ωB97M-V": {"on_each_member's_sign": {"agree": 6, "disagree": 0}, "on_each_pair's_order": {"agree": 12, "disagree": 0, "too_close_to_tell": 3}, "mean_difference": -3.52, "mean_absolute_difference_as_percent_of_the_mean_size": 17.1, "mean_absolute_difference_in_changes_between_members_as_percent_of_their_mean_size": 12.8}}}]}